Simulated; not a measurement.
{"formula": "MnIn5", "space_group": "I4/mcm", "property": "orbital make-up of the electronic states", "method": {"name": "r²SCAN, with Löwdin's projections of the states", "program": "our DFT code", "known_error": "In our tests on 61 crystals, our DFT code and VASP agreed within 0.05 eV on a centre and 1 point on a share nine times in ten, but another choice of orbitals often changes a share by 10 to 60% of itself, and typically moves a centre by 0.1 eV, or by 0.3 for an early metal's d and 0.7 for a metal's p."}, "notes": ["Our DFT code projects the states on free atoms' orbitals, made orthogonal by Löwdin's method, and our own script averages over energy, so counts and shares are approximate.", "A shell's centre is the mean energy of the middle 80% of its filled states, over all its element's atoms, and its marks are the means around their 10% and 90% points. Its count includes its share of the bonds, so a formally empty shell has one too.", "Energies are from the Fermi level, and states are counted down to −12 eV, or −17 for In 5s and In 5p. A shell may have gaps between its marks, so its centre is a mean and needn't be a level. Weight in a distant band can pull a mark far out, and the centre too.", "Densities of states are of both spins, and are converged to about 5%, except beside narrow peaks and in dips. Those at the Fermi level are averaged over about 0.1 eV, so beside a steep edge they take in its tail.", "The rest of the states lies in shells that aren't named, such as most elements' outer s, or in no orbital, as between the atoms. Most metals' empty p shells aren't projected on, so their neighbours' counts and shares take in part of that weight.", "These states are calculated without spin–orbit coupling, which would split In 5p.", "The remaining notes are on the crystal's structure and ground state.", "r²SCAN can give a metal moments that are too large, or that the real one lacks, and can choose the wrong order."], "values": {"filled_shells": {"Mn 3d": {"electrons_per_atom": 5.6, "centre_eV": -3.09, "lower_mark_eV": -4.2, "upper_mark_eV": -1.0}, "In 5s": {"electrons_per_atom": 1.2, "centre_eV": -5.12, "lower_mark_eV": -8.6, "upper_mark_eV": -1.3}, "In 5p": {"electrons_per_atom": 1.9, "centre_eV": -3.38, "lower_mark_eV": -7.6, "upper_mark_eV": -0.6}}, "states_at_the_fermi_level_per_eV_per_atom": 0.47, "mean_states_per_eV_per_atom_in_ranges_from_the_fermi_level": {"−1.5 to 0 eV": 0.47, "−0.3 to 0 eV": 0.48, "0 to 0.3 eV": 0.47, "0 to 1.5 eV": 0.51}, "shares_at_the_fermi_level_percent": {"In 5p": 56, "Mn 3d": 24, "In 5s": 15, "the rest": 5}, "states_at_the_fermi_level_per_eV_per_atom_of_its_element": {"Mn 3d": 0.68, "In 5s": 0.085, "In 5p": 0.32}}, "structure": {"cell": {"a": 7.22, "c": 11.103}, "sites": [["Mn", "4a", 0, 0, 0.25], ["In", "4c", 0, 0, 0], ["In", "16l", 0.154, 0.654, 0.1423]], "relaxed_in": "r²SCAN", "starting_structure": "a guess, made by putting other elements into a known structure and scaling its cell"}, "ground_state": {"method": "r²SCAN", "program": "our DFT code", "energy_above_hull_meV_per_atom": 21, "magnetic_order": "antiferromagnetic"}, "notes_on_the_results": {"notes": ["Within 1.5 eV of the Fermi level the density of states, per eV and atom and averaged over about 0.1 eV, is highest (0.68) at +1.05 eV. Within 1.5 eV of the Fermi level it is lowest (0.34) at +1.30 eV."]}, "run_times": {"this_property": ["Our DFT code, r²SCAN single point with density of states (24 atoms, 100 k-points, 486-point k-mesh for the density of states, spin-polarised): 2.1 min on 16 vCPUs (AMD EPYC)."]}}